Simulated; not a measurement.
{"title": "Diffusion of Au through TaSi₂, as an interstitial", "series": ["Au in silicides, between the sites", "Guests in TaSi₂, between the sites"], "method": "Plane-wave PAW DFT in our DFT code, in a neutral periodic cell of the ideal crystal, of fixed size, at 0 K, with no zero-point energy or spin–orbit coupling. The learned potential PET-OMat-S 1.0 proposed starting structures, and gives none of the values. r²SCAN relaxed them with quicker settings: a 2×2×2 k-mesh, a smearing of 0.2 eV, coarser grids, larger cores for a host's late metals, and plane waves that fade out around 390 eV. r²SCAN's energies are single points at those structures, on a 5×5×5 mesh (interpolated from a coarser one) with that cutoff at 450 eV and a search for lower electronic and magnetic states, and are extrapolated from a smearing of 0.1 eV to none. PBEsol, RPBE and optB86b-vdW gave single points on the coarse mesh, with spin only where r²SCAN has moments and with those structures stretched to each one's own lattice, and take r²SCAN's correction for the mesh. Tantalum has 13 valence electrons.", "search": "The potential found 19 forms and tried 111 paths between them. r²SCAN then made 20 relaxations, screened the saddles that could matter by single points, and made 14 climbing-image elastic bands, from bent starts. No saddle's vibrations were calculated. The search lets the guest push out a host atom that stays near, but adds no other defect to the ideal crystal. This is diffusion through the perfect lattice, while in a real film grain boundaries are often much faster.", "definitions": "The migration barrier is the highest saddle of the lowest path found on which the guest can travel without end, over the defect's lowest form. The highest saddle over the guest's own element is the solution energy plus the barrier. The guest comes from face-centred cubic Au. A relaxation volume is by how much the defect would swell the crystal at a fixed shape (which the bulk modulus also assumes), and directions are on the conventional cell's three axes.", "known_errors": "Interstitials' barriers in compounds haven't been checked against measurements. In tests, a final mesh 1.6 times as dense moved 9 barriers by 0.01 eV on average (0.4% of their size, and 0.03 eV at most), and 21 vacancies' formation energies by 0.03 eV on average (1.4% of their size, and 0.13 eV at most). Cells of twice the size moved 14 barriers by 0.09 eV on average (3.0% of their size, and 0.39 eV at most), and 12 vacancies' formation energies by 0.07 eV on average (2.3% of their size, and 0.29 eV at most). VASP in our DFT code's place moved 7 barriers by 0.01 eV on average (0.3% of their size, and 0.02 eV at most), and 4 vacancies' formation energies by 0.01 eV on average (0.3% of their size, and 0.02 eV at most). The search can miss a lower path or form. Of 53 routes that a test searched again, twice as hard and with other potentials, 4 ended with a saddle or a resting form over 0.1 eV lower, and 2 with one that much higher, by up to 23% of the barrier. ", "host": {"name": "TaSi₂", "structure": "CrSi₂ type", "space_group": "P6_222 (180)", "r²SCAN lattice constants, Å": [4.777, 4.777, 6.556], "r²SCAN bulk modulus, GPa": 196, "supercell": "162 sites, at least 13.11 Å from their images", "formation energy, eV per atom": {"r²SCAN": -0.46, "PBEsol": -0.58, "RPBE": -0.44, "optB86b-vdW": -0.45}, "r²SCAN mean Bader charges, e": {"Ta": 0.94, "Si": -0.47}, "r²SCAN chemical potentials, in eV from the pure elements'": {"Ta-rich": {"Ta": 0.0, "Si": -0.69}, "Si-rich": {"Ta": -1.38, "Si": 0.0}}}, "values": {"migration barrier, eV": {"r²SCAN": 1.23, "PBEsol": 1.1, "RPBE": 1.06, "optB86b-vdW": 1.1}, "solution energy, eV": {"r²SCAN": 4.72, "PBEsol": 4.64, "RPBE": 4.55, "optB86b-vdW": 4.52}, "highest saddle over the guest's own element, eV": {"r²SCAN": 5.95, "PBEsol": 5.74, "RPBE": 5.61, "optB86b-vdW": 5.62}, "directions": "That barrier is for travel along [1 0 0] or any equivalent.", "migration barrier in all three dimensions, eV": {"r²SCAN": 1.24, "PBEsol": 1.1, "RPBE": 1.07, "optB86b-vdW": 1.1}, "agreement": "r²SCAN, PBEsol, RPBE and optB86b-vdW put the migration barrier from 1.06 to 1.23 eV, a spread of 14% of r²SCAN's value."}, "rates": {"about": "Each is log₁₀ of a rate in s⁻¹, as ν exp(−E/kT) with that functional's energy. ν is 2.5 THz, the frequency in a sine-shaped well of the limiting hop's r²SCAN height, length and mass. That leaves out the entropy and the number of equivalent hops, which can add two or more decades, and an error of 0.1 eV is 0.75 decades at 400 °C.", "one interstitial's passages over the highest saddle": {"100 °C": {"r²SCAN": -4.2, "PBEsol": -2.4, "RPBE": -2.0, "optB86b-vdW": -2.5}, "400 °C": {"r²SCAN": 3.2, "PBEsol": 4.2, "RPBE": 4.4, "optB86b-vdW": 4.1}, "800 °C": {"r²SCAN": 6.6, "PBEsol": 7.2, "RPBE": 7.4, "optB86b-vdW": 7.2}}}, "the lowest form, in r²SCAN": {"form": "The guest lies off the sites, 1.7 Å from the nearest.", "guest's nearest atoms' distances, Å": {"Si": [2.26, 2.26, 2.26, 2.26], "Ta": [2.74, 2.74, 2.75, 2.75]}, "guest's Bader charge, e": -2.59, "guest's Bader volume, Å³": 21.8, "guest's moment, μB": 0.0, "relaxation volume, Å³": 27.8, "atoms around the guest (x y z from it, Å)": "Si 1.36 -1.15 -1.40; Si -1.36 1.15 -1.40; Si -1.35 -1.15 1.40; Si 1.35 1.15 1.40; Ta -1.20 2.19 1.15; Ta 1.20 -2.19 1.15; Ta 1.20 2.19 -1.15; Ta -1.20 -2.19 -1.15"}, "the highest saddle, in r²SCAN": {"on a hop in which": "an atom of Si moves 1.55 Å and an atom of Si moves 1.55 Å", "guest's nearest atoms' distances, Å": {"Si": [2.53, 2.54, 2.78, 2.79, 3.14, 3.19, 3.22], "Ta": [2.73, 2.73, 2.81, 2.81, 2.91]}, "guest's moment, μB": 0.0, "relaxation volume, Å³": 22.9, "atoms around the guest (x y z from it, Å)": "Si -0.01 1.33 -2.16; Si 1.15 -0.67 2.16; Ta -1.30 0.68 2.30; Ta -0.06 -1.49 -2.29; Si -2.47 1.27 0.02; Si -0.13 -2.79 0.00; Ta 2.36 -1.53 -0.01; Ta -0.13 2.81 0.02; Ta -2.52 -1.47 0.01; Si 2.21 2.18 0.52; Si 2.10 -0.16 -2.40; Si 0.95 1.95 2.38; Si -2.48 -0.02 -2.17; Si -1.25 -2.15 2.19; Si 3.26 0.69 -0.72"}, "path": {"about": "Energies here are r²SCAN's with the quicker settings, over form A, which is the lowest with the final ones. These hops can be repeated without end, and each round advances the guest by 2.39 Å along [1 0 0] on average.", "forms": {"A": {"energy, eV": 0.0, "form": "The guest lies off the sites, 1.7 Å from the nearest."}, "B": {"energy, eV": 0.56, "form": "The guest lies off the sites, 1.58 Å from the nearest. Empty or shared site: Si (1.6 Å from the guest). An atom of Si lies off the sites, 2.24 Å from the guest."}, "C": {"energy, eV": 0.56, "form": "The guest lies off the sites, 1.66 Å from the nearest."}, "D": {"energy, eV": 0.56, "form": "The guest is on a site of Si, 0.43 Å from its centre. An atom of Si (2.2 Å from the guest) lies off the sites, 2.19 Å from an atom of Si."}, "E": {"energy, eV": 1.07, "form": "The guest is on a site of Si, 0.1 Å from its centre. An atom of Si (3.8 Å from the guest) lies off the sites, 2.21 Å from an atom of Si."}}, "hops": [{"from": "B", "to": "C", "in which": "an atom of Si moves 1.12 Å", "top, eV": null, "note": "Its top wasn't converged in DFT, but was judged to lie below the highest."}, {"from": "C", "to": "D", "in which": "an atom of Si moves 1.31 Å and the guest moves 1.3 Å", "top, eV": 0.78}, {"from": "D", "to": "E", "in which": "an atom of Si moves 1.25 Å and an atom of Si moves 1.18 Å", "top, eV": 1.11}, {"from": "E", "to": "E", "in which": "an atom of Si moves 1.55 Å and an atom of Si moves 1.55 Å", "top, eV": 1.25}, {"from": "E", "to": "D", "in which": "an atom of Si moves 1.25 Å and an atom of Si moves 1.18 Å", "top, eV": 1.11}, {"from": "D", "to": "C", "in which": "an atom of Si moves 1.31 Å and the guest moves 1.3 Å", "top, eV": 0.78}, {"from": "C", "to": "B", "in which": "an atom of Si moves 1.12 Å", "top, eV": null, "note": "Its top wasn't converged in DFT, but was judged to lie below the highest."}]}, "run_times": ["r²SCAN relaxation of the perfect supercell, in our DFT code (162 atoms): 145 s on 16 vCPUs (AMD EPYC).", "r²SCAN single points at the full cutoff, on the fine mesh with a search for lower electronic states, and on the coarse mesh, in our DFT code, 6 runs (162 to 163 atoms): 444 to 774 s each on 32 vCPUs (AMD EPYC, Intel Xeon).", "single points in PBEsol, RPBE, optB86b-vdW, in our DFT code, 2 runs (162 to 163 atoms): 154 to 1,050 s each on 8 vCPUs (AMD EPYC).", "relaxations of a reference crystal or molecule in each functional, in our DFT code, 8 runs (1 to 9 atoms): 5 to 46 s each on 8 vCPUs (AMD EPYC, Intel Xeon).", "a search for forms and paths with the learned potential PET-OMat-S 1.0, which only proposes structures (163 atoms): 2,019 s on 8 vCPUs (AMD EPYC).", "a stretch of the search for the lowest path, which is many r²SCAN relaxations and elastic bands, in our DFT code, 4 runs (163 atoms): 2,096 to 3,152 s each on 16 vCPUs (AMD EPYC)."]}